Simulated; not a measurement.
{"formula": "Na4EuGe2S6", "space_group": "C2", "property": "Bader charges", "method": {"name": "r²SCAN, with Bader's analysis of the density", "program": "our DFT code", "known_error": "In our tests on over 100 crystals, our DFT code's and VASP's mean charges of an element differed by 0.01 e in the median, and by about 0.3 e at most, in perchlorates, where our DFT code's match a calculation with all the electrons."}, "notes": ["A Bader charge is not an oxidation state: in a salt it's usually smaller, and in an alloy it also counts how the atoms share the space.", "Our own script averages the atoms' charges, and gives any maximum of the density on a bond between two like atoms of a non-metal or metalloid to those atoms.", "The remaining notes are on the crystal's structure and ground state.", "r²SCAN can make the volume of a compound of divalent Eu 5% too small.", "r²SCAN puts europium's filled 4f states too high, so the real gap may be much wider than r²SCAN's.", "r²SCAN can choose the wrong magnetic order, or give one to a crystal that really has none."], "caution": "The crystal's structure or ground state is in some doubt; see the notes after the results.", "values": {"mean_charges_e": {"Na": 0.87, "Eu": 1.53, "Ge": 1.07, "S": -1.19}, "mean_basin_volumes_Å3": {"Na": 9.6, "Eu": 20.9, "Ge": 14.5, "S": 34.6}}, "structure": {"cell": {"a": 6.834, "b": 11.794, "c": 7.686, "beta": 107.12}, "sites": [["Na", "2a", 0, 0, 0], ["Na", "2a", 0, 0.3201, 0], ["Na", "2a", 0, 0.646, 0], ["Na", "2b", 0, 0.1557, 0.5], ["Eu", "2b", 0, 0.4876, 0.5], ["Ge", "4c", 0.0525, 0.8223, 0.6632], ["S", "4c", 0.2283, 0.8237, 0.2468], ["S", "4c", 0.2367, 0.6648, 0.7509], ["S", "4c", 0.2417, 0.9778, 0.7513]], "relaxed_in": "r²SCAN", "starting_structure": "a guess, made by putting other elements into another crystal's structure, and relaxing or resizing it with learned potentials"}, "ground_state": {"method": "r²SCAN", "program": "our DFT code", "energy_above_hull_meV_per_atom": 0, "magnetic_order": "ferromagnetic", "kind_of_order_is_decided_in_this_method": false}, "notes_on_the_results": {"notes": ["The remaining notes are on the crystal's structure and ground state.", "The magnetic order is undecided, since the lowest states are too close to rank with confidence."]}, "run_times": {"this_property": ["Our DFT code, r²SCAN single point with Bader charges (13 atoms, 192 k-points, spin-polarised): 46 s on 16 vCPUs (AMD EPYC)."]}}